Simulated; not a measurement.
{"material": "P-3m1 Sc₂C(0001) on Pnma GeS(100)", "family": "metals on semiconductors and insulators", "design": {"substrate": "GeS", "film": "Sc2C", "fit": 1}, "method": "One abrupt interface between two stoichiometric slabs in vacuum, at 0 K, with the film strained to the substrate. Indices are on the axes of each space group's standard setting. Each crystal was relaxed beforehand in r²SCAN+rVV10 in VASP. The learned potential PET-MAD ranked its faces and endings, and with D3 chose the arrangement, and but for magnetic metals and some other magnets set the film's thinning and inner displacements and each slab's far face, which DFT holds as they are. r²SCAN+rVV10 in our DFT code (PAW, 480 eV, dipole correction) relaxed up to 6 Å on each side of the interface, and the same atoms of each slab alone, for up to three pairs of endings. The values are those of the pair with the highest work of separation less the cost of its two cuts, which is the potential's less what the bare slabs gain in DFT. Band edges are those of the unstrained bulk crystals in HSE06, plus any spin–orbit shift from r²SCAN in VASP, lined up by the atoms' potentials in each slab's middle, and followed to the interface along any field there.", "check_against_measurements": {"summary": "The barriers were compared with published measurements on 249 pairs, whatever face was measured and with a pair's two barriers related by its measured gap, and were 0.45 eV off for electrons and 0.53 for holes (root mean square), with the largest misses on wide gaps. Their differences between two substrates under one metal beat predicting none, though for electrons only narrowly without the gaps of over 5 eV, but those between two metals on one substrate didn't: they were 0.44 eV off against 0.38, though 70% of those measured at 0.2 eV or more had the right sign. The works were compared with those of 62 pairs, mostly from liquid drops on ceramics or glass and then raised by 28% (the median by which the solid metals' calculated surface energies exceed their liquids' measured surface tensions), and were 0.76 J/m² too high on average, most of all on nitrides, SiC and diamond, and their differences were worse than predicting none (1.04 against 0.54 J/m²). The dipole is unchecked. Where two metals' barriers were calculated to differ by 0.65 eV or more, the measured difference was typically a third of that, so a ranking of metals is the calculation's, and may not hold in real contacts. The 25 electron barriers that were calculated at 0.6 eV or less, with 1.5 eV or more for holes, were 0.5 eV too low on average. About a fifth of the library was added after this comparison: most of its magnets, ordered alloys and semimetals, every crystal of over 24 atoms, and those with Pr, Nd or a noble gas. Eleven electron barriers with those metals, seven of them Cr's, were then 0.77 eV off, or 0.43 without Cr on BN, which was 2.2 eV too low. Three more were stopped unfinished.", "properties": {"electron barrier": {"bar": "missed, with an error in a change of substrate of 0.63 eV, against a bar of 0.40 and 1.31 for predicting no change", "least_change_taken_as_resolved": "0.65 eV"}, "hole barrier": {"bar": "missed, with an error in a change of substrate of 0.80 eV, against a bar of 0.40 and 1.71 for predicting no change", "least_change_taken_as_resolved": "0.8 eV"}}, "failed": {"a barrier's change between two metals on one substrate": "an error of 0.44 eV, against a bar of 0.40 and 0.38 for predicting no change", "work of separation": "an error in a change of 1.04 J/m², against a bar of 0.45 and 0.54 for predicting no change"}}, "known_limit": "Against measurements of liquid metals on crystals with a gap, this method's works of separation did worse than predicting no change. They are those of ideal, clean faces, and can be many times the measured ones, above all on diamond, SiC and nitrides.", "warnings": ["Nothing tests how far the two crystals would react in time, or whether this interface could be grown. Other faces, endings or oxygen contents can give very different values."], "caution": "Some of these results are doubtful; see the notes after them.", "substrate": {"formula": "GeS", "space_group": "Pnma", "lattice_lengths_A": [10.519, 3.602, 4.409], "face": "(100)", "cells_in_the_ending": 1, "outer_planes_before_relaxing": "GeS, GeS at 2.5 Å", "on_the_relaxed_bare_face": "each element's outermost atom lies at a depth of 0.0 Å for Ge and 0.3 Å for S", "hse06_gap_eV": 1.69, "r2scan_rvv10_gap_without_spin_orbit_coupling_eV": 1.3, "spin_orbit_coupling_included": true, "bare_ionisation_energy_eV": 5.16, "bare_electron_affinity_eV": 3.47}, "film": {"formula": "Sc2C", "space_group": "P-3m1", "lattice_lengths_A": [3.322, 3.322, 5.645], "face": "(0001)", "cells_in_the_ending": 1, "outer_planes_before_relaxing": "Sc, C at 1.2 Å, Sc at 2.5 Å", "on_the_relaxed_bare_face": "each element's outermost atom lies at a depth of 0.0 Å for Sc and 1.1 Å for C", "note": "The lattice lengths are the unstrained crystal's, and the bare levels the strained film's.", "bare_work_function_eV": 4.05}, "fit": "8 cells of Sc₂C(0001) on 5 of GeS(100), with [1-100] along [011], in 79.4 Å² and 172 atoms; the film is strained by +5.0% and −1.1% in the plane and −0.1% along its normal", "values": {"electron_barrier_eV": 0.52, "hole_barrier_eV": 1.17, "work_of_separation_J_per_m2": 2.78, "shortest_distance_across_A": 2.53, "interface_dipole_eV": 0.06}, "standard_errors": {}, "definitions": {"electron_barrier_eV": "The substrate's conduction edge less the Fermi level.", "hole_barrier_eV": "The Fermi level less the substrate's valence edge.", "work_of_separation_J_per_m2": "The energy to part the interface into two relaxed slabs, with the film still strained.", "shortest_distance_across_A": "The shortest distance between an atom of the substrate and one of the film.", "interface_dipole_eV": "How far joining raises the film's levels against the substrate's, from where a common vacuum level puts them."}, "search": ["the learned potential PET-MAD, with D3's dispersion, relaxed 32 placings, and has a work of separation of 2.88 J/m² for this one", "GeS ends, before relaxing and in one cell of its face, in GeS, GeS at 2.5 Å", "Sc₂C ends, before relaxing and in one cell of its face, in Sc, C at 1.2 Å, Sc at 2.5 Å"], "other_endings": [], "bonding": "shortest distance across 2.53 Å (Sc–S, the film's atom first); contacts within 1.17 times their covalent radii and 0.7 Å of both atoms' shortest: Sc–S 17.6 per nm² at 2.53–2.84 Å, Sc–Ge 10.1 per nm² at 2.74–3.23 Å", "structure": {"cell_A": [[3.602, 4.409, 0.0], [-10.806, 8.819, 0.0], [0.0, 0.0, 53.76]], "symbols": "Ge S S Ge Ge S S Ge Ge S S Ge Ge S S Ge Ge S S Ge Ge S S Ge Ge S S Ge Ge S S Ge Ge S S Ge Ge S S Ge Ge S S Ge Ge S S Ge Ge S S Ge Ge S S Ge Ge S S Ge Ge S S Ge Ge S S Ge Ge S S Ge Ge S S Ge Ge S S Ge Ge S S Ge Ge S S Ge Ge S S Ge Ge S S Ge Ge S S Ge Sc C Sc Sc C Sc Sc C Sc Sc C Sc Sc C Sc Sc C Sc Sc C Sc Sc C Sc Sc C Sc Sc C Sc Sc C Sc Sc C Sc Sc C Sc Sc C Sc Sc C Sc Sc C Sc Sc C Sc Sc C Sc Sc C Sc Sc C Sc Sc C Sc Sc C Sc Sc C Sc Sc C Sc", "substrate_atoms": 100, "positions_from_the_learned_potential_A": [[-8.11, 7.06, 7.21], [-9.9, 8.66, 7.52], [-4.5, 10.87, 9.55], [-6.3, 9.28, 9.85], [-8.1, 8.24, 12.58], [-6.3, 11.05, 12.87], [-4.5, 8.85, 14.94], [-6.3, 10.44, 15.24], [-8.1, 7.19, 17.83], [-9.91, 8.79, 18.13], [-4.5, 10.99, 20.2], [-6.3, 9.4, 20.5], [-8.1, 8.24, 23.09], [-6.3, 11.05, 23.39], [-4.5, 8.85, 25.46], [-6.3, 10.44, 25.75], [-6.7, 7.6, 28.98], [-9.75, 8.73, 28.49], [-7.29, 7.0, 31.41], [-5.94, 10.72, 31.29], [-0.9, 7.06, 7.21], [-2.7, 8.66, 7.52], [-0.9, 6.47, 9.55], [-2.7, 4.87, 9.85], [-4.5, 3.83, 12.58], [-2.7, 6.64, 12.87], [-0.9, 4.44, 14.94], [-2.7, 6.03, 15.24], [-0.9, 7.19, 17.83], [-2.7, 8.79, 18.13], [-0.9, 6.58, 20.2], [-2.7, 4.99, 20.5], [-4.5, 3.83, 23.09], [-2.7, 6.64, 23.39], [-0.9, 4.44, 25.46], [-2.7, 6.03, 25.75], [-1.08, 6.78, 28.42], [-2.43, 8.71, 29.04], [-0.52, 7.01, 31.74], [-2.77, 5.48, 30.31], [-4.5, 7.06, 7.21], [-6.3, 8.66, 7.52], [-4.5, 6.47, 9.55], [-2.7, 9.28, 9.85], [-4.5, 8.24, 12.58], [-6.3, 6.64, 12.87], [-4.5, 4.44, 14.94], [-6.3, 6.03, 15.24], [-4.5, 7.19, 17.83], [-6.3, 8.79, 18.13], [-4.5, 6.58, 20.2], [-2.7, 9.4, 20.5], [-4.5, 8.24, 23.09], [-6.3, 6.64, 23.39], [-4.5, 4.44, 25.46], [-6.3, 6.03, 25.75], [-4.24, 7.32, 29.57], [-6.17, 9.92, 29.15], [-4.24, 7.8, 31.83], [-4.96, 4.69, 31.23], [-8.11, 11.46, 7.21], [0.9, 4.25, 7.52], [-8.1, 10.87, 9.55], [-9.9, 9.28, 9.85], [2.7, 3.83, 12.58], [0.9, 2.24, 12.87], [-8.1, 8.85, 14.94], [0.9, 1.63, 15.24], [-8.1, 11.6, 17.83], [0.9, 4.38, 18.13], [-8.1, 10.99, 20.2], [-9.91, 9.4, 20.5], [2.7, 3.83, 23.09], [0.9, 2.24, 23.39], [-8.1, 8.85, 25.46], [0.9, 1.63, 25.75], [-7.66, 11.44, 27.88], [0.93, 3.99, 29.02], [-8.99, 10.24, 31.6], [-10.28, 8.61, 30.67], [-0.9, 2.65, 7.21], [-2.7, 4.25, 7.52], [-0.9, 2.06, 9.55], [0.9, 4.87, 9.85], [-0.9, 3.83, 12.58], [-2.7, 2.24, 12.87], [2.7, 4.44, 14.94], [0.9, 6.03, 15.24], [-0.9, 2.78, 17.83], [-2.7, 4.38, 18.13], [-0.9, 2.17, 20.2], [0.9, 4.99, 20.5], [-0.9, 3.83, 23.09], [-2.7, 2.24, 23.39], [2.7, 4.44, 25.46], [0.9, 6.03, 25.75], [-0.93, 2.76, 29.72], [-2.67, 3.82, 28.66], [-0.88, 3.65, 31.84], [1.83, 5.04, 30.87], [-1.63, 8.24, 46.55], [-3.29, 3.46, 45.41], [-0.89, 6.4, 44.15], [-2.58, 7.1, 41.23], [-0.63, 6.73, 40.0], [-1.83, 5.26, 38.78], [-3.51, 5.9, 35.89], [-1.6, 5.53, 34.7], [-2.78, 4.04, 33.45], [-4.33, 10.45, 46.55], [-5.99, 5.66, 45.41], [-3.59, 8.6, 44.15], [-5.28, 9.31, 41.23], [-3.33, 8.93, 40.0], [-4.53, 7.46, 38.78], [-6.27, 8.16, 35.91], [-4.32, 7.75, 34.87], [-5.52, 6.33, 33.48], [-4.78, 7.14, 46.55], [-2.84, 6.76, 45.41], [-4.04, 5.29, 44.15], [-5.73, 6.0, 41.23], [-3.78, 5.63, 40.0], [-4.98, 4.16, 38.78], [-3.06, 9.25, 35.92], [-4.75, 4.46, 34.7], [-2.33, 7.4, 33.49], [-7.03, 12.65, 46.55], [-8.69, 7.86, 45.41], [-6.29, 10.8, 44.15], [-7.98, 11.51, 41.23], [-6.03, 11.14, 40.0], [-7.24, 9.67, 38.78], [-8.95, 10.31, 35.82], [-7.01, 9.93, 34.65], [-8.18, 8.49, 33.4], [-7.48, 9.35, 46.55], [-5.54, 8.97, 45.41], [-6.74, 7.5, 44.15], [-8.43, 8.2, 41.23], [-6.48, 7.83, 40.0], [-7.69, 6.36, 38.78], [-5.81, 11.45, 35.84], [-7.45, 6.65, 34.75], [-4.99, 9.56, 33.54], [1.08, 6.04, 46.55], [-0.58, 1.25, 45.41], [1.82, 4.19, 44.15], [0.13, 4.9, 41.23], [2.07, 4.53, 40.0], [0.87, 3.05, 38.78], [-0.81, 3.7, 35.84], [1.13, 3.3, 34.61], [-0.06, 1.86, 33.4], [0.62, 2.73, 46.55], [-8.24, 11.17, 45.41], [-9.44, 9.7, 44.15], [-0.32, 1.59, 41.23], [-9.18, 10.04, 40.0], [-10.39, 8.56, 38.78], [2.33, 4.78, 35.79], [-10.15, 8.8, 34.59], [-7.74, 11.71, 33.38], [-2.08, 4.94, 46.55], [-0.13, 4.56, 45.41], [-1.34, 3.09, 44.15], [-3.03, 3.79, 41.23], [-1.08, 3.42, 40.0], [-2.28, 1.95, 38.78], [-0.37, 7.02, 35.88], [-2.05, 2.21, 34.71], [0.32, 5.22, 33.4]], "relaxed_positions_A": [[-8.11, 7.06, 7.21], [-9.9, 8.66, 7.52], [-4.5, 10.87, 9.55], [-6.3, 9.28, 9.85], [-8.1, 8.24, 12.58], [-6.3, 11.05, 12.87], [-4.5, 8.85, 14.94], [-6.3, 10.44, 15.24], [-8.1, 7.19, 17.83], [-9.91, 8.79, 18.13], [-4.5, 10.99, 20.2], [-6.3, 9.4, 20.5], [-8.1, 8.24, 23.09], [-6.3, 11.05, 23.39], [-4.5, 8.85, 25.46], [-6.3, 10.44, 25.75], [-6.75, 7.72, 29.06], [-9.85, 8.88, 28.51], [-7.22, 7.1, 31.39], [-5.86, 10.8, 31.34], [-0.9, 7.06, 7.21], [-2.7, 8.66, 7.52], [-0.9, 6.47, 9.55], [-2.7, 4.87, 9.85], [-4.5, 3.83, 12.58], [-2.7, 6.64, 12.87], [-0.9, 4.44, 14.94], [-2.7, 6.03, 15.24], [-0.9, 7.19, 17.83], [-2.7, 8.79, 18.13], [-0.9, 6.58, 20.2], [-2.7, 4.99, 20.5], [-4.5, 3.83, 23.09], [-2.7, 6.64, 23.39], [-0.9, 4.44, 25.46], [-2.7, 6.03, 25.75], [-1.19, 6.84, 28.38], [-2.35, 8.77, 29.13], [-0.61, 6.95, 31.78], [-2.71, 5.42, 30.09], [-4.5, 7.06, 7.21], [-6.3, 8.66, 7.52], [-4.5, 6.47, 9.55], [-2.7, 9.28, 9.85], [-4.5, 8.24, 12.58], [-6.3, 6.64, 12.87], [-4.5, 4.44, 14.94], [-6.3, 6.03, 15.24], [-4.5, 7.19, 17.83], [-6.3, 8.79, 18.13], [-4.5, 6.58, 20.2], [-2.7, 9.4, 20.5], [-4.5, 8.24, 23.09], [-6.3, 6.64, 23.39], [-4.5, 4.44, 25.46], [-6.3, 6.03, 25.75], [-4.22, 7.39, 29.58], [-6.33, 10.05, 29.27], [-4.18, 7.8, 31.88], [-4.82, 4.69, 31.3], [-8.11, 11.46, 7.21], [0.9, 4.25, 7.52], [-8.1, 10.87, 9.55], [-9.9, 9.28, 9.85], [2.7, 3.83, 12.58], [0.9, 2.24, 12.87], [-8.1, 8.85, 14.94], [0.9, 1.63, 15.24], [-8.1, 11.6, 17.83], [0.9, 4.38, 18.13], [-8.1, 10.99, 20.2], [-9.91, 9.4, 20.5], [2.7, 3.83, 23.09], [0.9, 2.24, 23.39], [-8.1, 8.85, 25.46], [0.9, 1.63, 25.75], [-7.82, 11.65, 27.93], [1.09, 3.99, 29.16], [-9.0, 10.25, 31.73], [-10.27, 8.66, 30.71], [-0.9, 2.65, 7.21], [-2.7, 4.25, 7.52], [-0.9, 2.06, 9.55], [0.9, 4.87, 9.85], [-0.9, 3.83, 12.58], [-2.7, 2.24, 12.87], [2.7, 4.44, 14.94], [0.9, 6.03, 15.24], [-0.9, 2.78, 17.83], [-2.7, 4.38, 18.13], [-0.9, 2.17, 20.2], [0.9, 4.99, 20.5], [-0.9, 3.83, 23.09], [-2.7, 2.24, 23.39], [2.7, 4.44, 25.46], [0.9, 6.03, 25.75], [-0.89, 2.56, 29.78], [-2.68, 3.64, 28.58], [-0.95, 3.63, 31.87], [1.81, 4.91, 31.1], [-1.49, 8.42, 46.75], [-3.15, 3.63, 45.61], [-0.75, 6.57, 44.35], [-2.44, 7.28, 41.43], [-0.49, 6.9, 40.21], [-1.7, 5.43, 38.99], [-3.58, 5.88, 35.99], [-1.65, 5.49, 34.79], [-2.81, 3.98, 33.56], [-4.19, 10.62, 46.75], [-5.85, 5.83, 45.61], [-3.45, 8.77, 44.35], [-5.14, 9.48, 41.43], [-3.19, 9.11, 40.21], [-4.4, 7.64, 38.99], [-6.31, 8.08, 36.01], [-4.37, 7.71, 34.88], [-5.55, 6.3, 33.54], [-4.64, 7.32, 46.75], [-2.7, 6.94, 45.61], [-3.9, 5.47, 44.35], [-5.59, 6.17, 41.43], [-3.64, 5.8, 40.21], [-4.85, 4.33, 38.99], [-3.12, 9.2, 36.01], [-4.8, 4.43, 34.79], [-2.34, 7.36, 33.6], [-6.89, 12.83, 46.75], [-8.55, 8.04, 45.61], [-6.15, 10.98, 44.35], [-7.84, 11.69, 41.43], [-5.89, 11.31, 40.21], [-7.1, 9.84, 38.99], [-9.0, 10.27, 35.97], [-7.06, 9.89, 34.74], [-8.25, 8.46, 33.51], [-7.34, 9.52, 46.75], [-5.4, 9.14, 45.61], [-6.6, 7.67, 44.35], [-8.29, 8.38, 41.43], [-6.34, 8.01, 40.21], [-7.55, 6.53, 38.99], [-5.85, 11.39, 35.96], [-7.49, 6.6, 34.76], [-5.06, 9.51, 33.62], [1.21, 6.21, 46.75], [-0.45, 1.43, 45.61], [1.95, 4.37, 44.35], [0.26, 5.07, 41.43], [2.21, 4.7, 40.21], [1.01, 3.23, 38.99], [-0.87, 3.66, 35.98], [1.07, 3.26, 34.74], [-0.12, 1.84, 33.52], [0.76, 2.91, 46.75], [-8.1, 11.35, 45.61], [-9.3, 9.88, 44.35], [-0.19, 1.76, 41.43], [-9.05, 10.21, 40.21], [-10.25, 8.74, 38.99], [2.27, 4.76, 35.94], [-10.21, 8.77, 34.69], [-7.81, 11.69, 33.53], [-1.94, 5.11, 46.75], [0.0, 4.73, 45.61], [-1.2, 3.26, 44.35], [-2.89, 3.97, 41.43], [-0.94, 3.6, 40.21], [-2.15, 2.13, 38.99], [-0.42, 6.98, 36.01], [-2.1, 2.18, 34.78], [0.27, 5.17, 33.52]], "largest_force_eV_per_A": 0.061}, "notes_on_the_results": {"warnings": ["The joined cell has rearranged, moving an atom of S in GeS by 1.9 Å and an atom of Sc in Sc₂C by 1.9 Å, and another search could end elsewhere.", "The crystals have begun to react or mix, and the values include that. These atoms have lost at least half of their shortest bonds to their own crystal, and are bonded to the other: 2 S of GeS (from Ge to Sc).", "Alone, the slab of Sc₂C has rearranged, moving an atom of Sc by 1.7 Å, much as in the joined cell. Its bare levels are that slab's, and the work is measured against it."]}, "run_times": ["structure search with the learned potential PET-MAD and D3 (172 atoms): 277 s on 16 vCPUs (Intel Xeon).", "r²SCAN+rVV10 potentials and edges of a bulk crystal in our DFT code (8 atoms): 6 s on 16 vCPUs (Intel Xeon).", "HSE06 band edges of a bulk crystal in our DFT code (8 atoms): 6 s on 16 vCPUs (AMD EPYC).", "r²SCAN+rVV10 relaxation of a slab in our DFT code, 2 runs (100 to 172 atoms): 232 to 2,329 s each on 16 vCPUs (Intel Xeon).", "r²SCAN+rVV10 single point of a slab in our DFT code, 2 runs (100 to 172 atoms): 134 to 470 s each on 16 vCPUs (Intel Xeon).", "r²SCAN+rVV10 relaxation of a slab in our DFT code (72 atoms): 478 s on 16 vCPUs (Intel Xeon).", "r²SCAN+rVV10 single point of a slab in our DFT code (72 atoms): 244 s on 16 vCPUs (Intel Xeon)."]}